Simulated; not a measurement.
{"formula": "Ag2HgSiS4", "space_group": "Pmn2_1", "property": "band gap", "method": {"name": "HSE06, without phonons or spin–orbit coupling, but for the values that name the coupling", "program": "dft", "known_error": "In our tests on 80 compounds of Cu or Ag, HSE06 missed the measured gap by 0.35 eV on average, and was usually too narrow."}, "notes": ["The change that spin–orbit coupling makes to the gap is from HSE06 made self-consistent with it."], "values": {"band_gap_eV": 1.66, "gap_type": "direct", "valence_top_at": "Γ", "conduction_bottom_at": "Γ", "least_direct_gap_eV": 1.66, "band_gap_with_spin_orbit_eV": 1.65, "least_direct_gap_with_spin_orbit_eV": 1.65}, "structure": {"cell": {"a": 7.665, "b": 7.04, "c": 6.636}, "sites": [["Ag", "4b", 0.2412, 0.1707, 0], ["Hg", "2a", 0, 0.3673, 0.4858], ["Si", "2a", 0, 0.6756, 0.9825], ["S", "2a", 0, 0.3913, 0.8726], ["S", "2a", 0, 0.6852, 0.3037], ["S", "4b", 0.2252, 0.827, 0.8778]], "relaxed_in": "r²SCAN", "starting_structure": "a guess, made by putting other elements into another crystal's structure, and relaxing or resizing it with learned potentials"}, "ground_state": {"method": "r²SCAN", "program": "dft", "energy_above_hull_meV_per_atom": 0, "band_gap_eV": 0.94, "band_gap_with_spin_orbit_eV": 0.93, "magnetic_order": "none"}, "run_times": {"this_property": ["HSE06 single point with band energies (16 atoms, 54 k-points, bands at 2 k-points): 51 s on 16 vCPUs (AMD EPYC).", "HSE06 single point (16 atoms, 3×3×3 k-mesh): 26 s on 16 vCPUs (AMD EPYC).", "HSE06+SOC single point (16 atoms, 3×3×3 k-mesh): 2.5 min on 16 vCPUs (AMD EPYC).", "Together these used 61 vCPU-minutes."]}}